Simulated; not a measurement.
{"reaction": "ZrHCl3 + SiH4 → ZrH2Cl2 + SiH3Cl", "what": "Exchange of ligands in the gas: Cl on Zr changes places with H on the Si of SiH4.", "about": "One reaction of two uncharged molecules in the gas. The first is a precursor for atomic layer or chemical vapour deposition, a fragment of one or the product of its earlier exchanges, and the other a co-reactant, etchant, by-product or radical that it may meet. Such reactions run where doses overlap, and are only analogues of those on a surface. The reaction was listed by rule, so the same pair may react faster in another way, and its molecules may never have been made. Each is taken as a monomer, though some, such as BH3 and many of Al's, dimerise. Formulas show which atoms are joined, and no multiple bonds.", "method": {"program": "PySCF 2.15.1, in Gaussian basis sets with density fitting. Elements beyond Kr have scalar-relativistic core potentials, and lighter ones no relativity.", "search": "The learned potential OrbMol-v2 searched each molecule's shapes, conformers and spins. It sought the path from random guesses with the bonds half made, and by drawing the free molecules together, and followed each saddle down on both sides. Isomers of one complex are taken to interconvert freely.", "structures": "The lowest few forms of each molecule and the lowest path's saddles were relaxed in ωB97X-D3(BJ), in def2-TZVP with def2-SVP on C and H. So were that path's intermediates, and the reactants' complex and the deepest one where the potential binds them by over 34 kJ/mol, in one whole spin. That functional also gave the harmonic vibrations (by finite differences), the dipoles, the Mayer bond orders and the Hirshfeld charges, whose free atoms are spherical, spin-restricted Hartree–Fock ones.", "energies": "Single points on those structures in def2-TZVPD, with no counterpoise correction. ωB97M-V is the main method, and each molecule has the spin that is lowest in it. Open shells are unrestricted, and so is a singlet saddle, pair's complex or molecule with a partly filled d shell, where ωB97X-D3(BJ) finds that lower. Those states were tested for stability only in that functional, from which the others start. The d⁰ molecules of Cr, Ru and Os were tested too, unless a doubt says otherwise, but are taken as open shells only where all four functionals prefer that by 8 kJ/mol or more, since exact exchange favours it. Other singlet molecules are restricted and untested. r²SCAN has no exact exchange, and usually puts barriers too low. Spin–orbit coupling is left out, but for the levels of free O, OH and halogen atoms, which are from separate first-order PBE0 runs in our DFT code.", "CCSD(T)": "On restricted Hartree–Fock orbitals with a frozen core, in def2-TZVPP, plus MP2's change on going to def2-QZVPP. It isn't extrapolated to a complete basis. Transition metals' outer s and p shells, and the d shells of Ga to Br and In to I, are correlated in these valence bases with no counterpoise correction, which overbinds their saddles and complexes (by up to 26 kJ/mol, or 39%, in a few tests in MP2).", "thermal_terms": "Ideal gases at 1 bar, of rigid rotors with unscaled harmonic vibrations, each in one conformer. The entropy of modes under about 100 cm⁻¹ is damped by Grimme's formula. All the methods share these terms.", "rates": "Transition-state theory from the free reactants over each saddle, with Eckart's tunnelling. That is in series with their meeting, as hard spheres 5 Å across, and with the products' parting, by detailed balance with such a meeting (or for a single product, with its falling apart at kT/h). They're forward rates, in the limit of high pressure, with any complex in a steady state. An error of 10 kJ/mol changes one eightfold at 300 °C. The shared entropies' error can be tenfold too, and isn't in the spread."}, "known_errors": ["Against measurements on small molecules, ωB97M-V missed three of our five marks. Its reaction enthalpies are off by 7 kJ/mol on average (8%) in 27 cases with no transition metal, which passed, and by 20 (24%) in 14 with one, which missed. Its 16 rates of abstraction are off threefold on average, which passed. Its 12 other rates are off twentyfold, and their changes between like cases by 106%, which missed. The worst are its only two of transition metals: Ti(NMe2)4 with NH3 is ten million times too slow, for no known reason, and Fe(CO)4 with H2, which changes spin, 20,000 times too fast. Its 20 activation energies are off by 7 kJ/mol (42%), which missed. In that order CCSD(T), which lacks that Ti case, is off by 6%, 16%, elevenfold, eightfold and 21%. Four more cases have no calculated rate. Nearly all the rates are of silanes and germanes, and none is of Mo, W, Ru, Rh or Ir, nor of an exchange between centres, a silylation, an addition to an oxo or a transfer of O.", "In 47 random cases with a rate, most of them small, a separate search from other random starts gave one over ten times higher in 1 (2%), by 300,000 times, and over ten times lower in 2.", "DFT refines only the potential's lowest saddle for a stage, unless that fails. "], "molecules": {"ZrHCl3": {"spin": "singlet", "reacting_bonds": ["Zr–Cl 2.31 Å, order 1.11"], "charges_e": ["Zr +0.64"], "dipole_D": 0.07, "symmetry_number": 3}, "SiH4": {"spin": "singlet", "reacting_bonds": ["Si–H 1.48 Å, order 0.96"], "charges_e": ["Si +0.29"], "dipole_D": 0.0, "symmetry_number": 12}, "ZrH2Cl2": {"spin": "singlet", "reacting_bonds": ["Zr–H 1.83 Å, order 0.97"], "charges_e": ["Zr +0.67"], "dipole_D": 0.38, "symmetry_number": 2}, "SiH3Cl": {"spin": "singlet", "reacting_bonds": ["Si–Cl 2.05 Å, order 1.13"], "charges_e": ["Si +0.34"], "dipole_D": 1.34, "symmetry_number": 3}}, "reaction_enthalpy_at_298_K_kJ_mol": {"ωB97M-V": 121.4, "PW6B95-D3(BJ)": 127.3, "PBE0-D3(BJ)": 126.5, "r²SCAN-D4": 131.8, "CCSD(T)": 131.0, "range": "10.4 kJ/mol, 8% of their mean size", "signs": "agree"}, "of_which_zero_point_kJ_mol": -1.5, "reaction_entropy_at_298_K_J_mol_K": 18.3, "ωB97M-V_reaction_free_energy_at_1_bar_kJ_mol": {"100 °C": 114.3, "200 °C": 111.9, "300 °C": 109.5, "400 °C": 106.9}, "paths": [{"whole_spin": "singlet", "tries": 192, "path": "The lowest found. A lower one may exist.", "stages": [{"saddle_between": "the reactants' complex and the products' complex, by descents in DFT", "imaginary_mode_cm-1": "242i", "enthalpy_over_the_free_reactants_at_298_K_kJ_mol": {"ωB97M-V": 97.1, "PW6B95-D3(BJ)": 86.1, "PBE0-D3(BJ)": 84.7, "r²SCAN-D4": 92.1, "CCSD(T)": 98.1, "range": "13.4 kJ/mol, 15% of their mean size", "signs": "agree"}, "of_which_zero_point_kJ_mol": 10.7, "entropy_at_298_K_J_mol_K": -150.9, "parting": ["Zr–Cl 2.57 Å, order 0.52", "Si–H 1.66 Å, order 0.50"], "forming": ["Zr–H 1.95 Å, order 0.42", "Si–Cl 2.30 Å, order 0.71"], "other_bonds_between_the_two": ["Zr–Si 2.77 Å, order 0.37", "Zr–H 2.23 Å, order 0.19"], "charge_on_the_first_reactants_atoms_e": -0.07, "structure_Å": "Zr 0.00 0.00 0.00; Cl 2.19 0.51 -0.60; Cl -2.17 -1.30 -0.42; Cl -0.10 -0.17 2.33; H -0.81 1.56 -0.47; Si -0.86 -1.28 -2.30; H -2.12 -1.17 -3.08; H 0.24 -1.60 -1.09; H -0.02 -2.19 -3.13; H -0.43 0.18 -2.18"}], "lowest_complexes_found": [{"what": "the products' complex", "enthalpy_over_the_free_reactants_at_298_K_kJ_mol": {"ωB97M-V": 85.7, "PW6B95-D3(BJ)": 88.9, "PBE0-D3(BJ)": 87.5, "signs": "agree"}, "entropy_at_298_K_J_mol_K": -127.2, "parting": ["Zr–Cl 2.72 Å, order 0.35", "Si–H 2.65 Å, order 0.05"], "forming": ["Zr–H 1.85 Å, order 0.92", "Si–Cl 2.11 Å, order 0.93"], "charge_on_the_first_reactants_atoms_e": -0.03}]}], "rates": {"°C": [100, 200, 300, 400], "log10_rate_constant_cm3_per_molecule_and_s": {"ωB97M-V": [-27.9, -24.9, -22.9, -21.5], "PW6B95-D3(BJ)": [-26.6, -23.7, -21.9, -20.6], "PBE0-D3(BJ)": [-26.5, -23.6, -21.8, -20.5], "r²SCAN-D4": [-27.4, -24.4, -22.4, -21.1], "CCSD(T)": [-28.1, -25.0, -23.0, -21.5], "range": [1.6, 1.4, 1.2, 1.0]}, "ωB97M-V_log10_chance_per_collision": [-18.5, -15.6, -13.6, -12.2], "ωB97M-V_limited_at_300_°C_by": "a saddle", "ωB97M-V_tunnelling_factor_at_the_highest_saddle": [1.0, 1.0, 1.0, 1.0]}, "run_times": ["search over shapes, conformers and spins, with the learned potential OrbMol-v2, 4 runs (5 atoms): 12 to 18 s each on 4 vCPUs (AMD EPYC, Intel Xeon).", "ωB97X-D3(BJ) relaxations and vibrations, and single points in four functionals, in PySCF (5 atoms): 91 s on 8 vCPUs (AMD EPYC).", "ωB97X-D3(BJ) relaxations and vibrations, and single points in four functionals, in PySCF, 3 runs (5 atoms): 24 to 141 s each on 4 vCPUs (AMD EPYC, Intel Xeon).", "search for a reaction's path, with the learned potential OrbMol-v2, 2 runs (10 atoms): 208 to 221 s each on 16 vCPUs (AMD EPYC, Intel Xeon).", "ωB97X-D3(BJ) saddle search and vibrations, and single points in four functionals, in PySCF (10 atoms): 1,001 s on 8 vCPUs (AMD EPYC).", "ωB97X-D3(BJ) relaxation of a complex, its vibrations, and single points in four functionals, in PySCF (10 atoms): 393 s on 8 vCPUs (AMD EPYC).", "CCSD(T) in a triple-zeta basis, and MP2 in that and a quadruple-zeta one, in PySCF (10 atoms): 1,292 s on 16 vCPUs (AMD EPYC).", "CCSD(T) in a triple-zeta basis, and MP2 in that and a quadruple-zeta one, in PySCF (5 atoms): 118 s on 8 vCPUs (AMD EPYC).", "CCSD(T) in a triple-zeta basis, and MP2 in that and a quadruple-zeta one, in PySCF, 3 runs (5 atoms): 24 to 176 s each on 4 vCPUs (AMD EPYC, Intel Xeon)."]}